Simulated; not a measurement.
{"formula": "BaAu2Te2", "space_group": "Pnma", "property": "Bader charges", "method": {"name": "r²SCAN+rVV10, with Bader's analysis of the density", "program": "our DFT code", "known_error": "In our tests on over 100 crystals, our DFT code's and VASP's mean charges of an element differed by 0.01 e in the median, and by about 0.3 e at most, in perchlorates, where our DFT code's match a calculation with all the electrons."}, "notes": ["Sites are numbered by element in the order of the structure's list, and are given only where an element's atoms differ by 0.05 e or more.", "A Bader charge is not an oxidation state: in a salt it's usually smaller, and in an alloy it also counts how the atoms share the space.", "Our own script averages the atoms' charges, and gives any maximum of the density on a bond between two like atoms of a non-metal or metalloid to those atoms.", "The values leave out spin–orbit coupling.", "The remaining notes are on the crystal's structure and ground state.", "Without spin–orbit coupling, a narrow gap in r²SCAN+rVV10 of a compound of Sb, Te, Hg or Tl can be too wide as well as too narrow.", "With spin–orbit coupling a gap in r²SCAN+rVV10 is usually too narrow, so it needn't be nearer the real one than the gap without."], "caution": "The crystal's structure or ground state is in some doubt; see the notes after the results.", "values": {"mean_charges_e": {"Ba": 1.41, "Au": -0.37, "Te": -0.34}, "charges_of_unlike_sites_e": {"Au1": -0.4, "Au2": -0.34}, "mean_basin_volumes_Å3": {"Ba": 27.4, "Au": 25.8, "Te": 32.6}}, "structure": {"cell": {"a": 10.638, "b": 4.634, "c": 11.696}, "sites": [["Ba", "4c", 0.2307, 0.25, 0.1831], ["Au", "4c", 0.4025, 0.25, 0.8722], ["Au", "4c", 0.4201, 0.25, 0.4817], ["Te", "4c", 0.0493, 0.25, 0.8152], ["Te", "4c", 0.1647, 0.25, 0.4793]], "relaxed_in": "r²SCAN+rVV10", "starting_structure": "a guess, made by putting other elements into another crystal's structure, and relaxing or resizing it with learned potentials"}, "ground_state": {"method": "r²SCAN+rVV10", "program": "our DFT code", "energy_above_hull_meV_per_atom": 52, "magnetic_order": "none"}, "notes_on_the_results": {"notes": ["The remaining notes are on the crystal's structure and ground state.", "The ground state's band edges weren't searched for again with spin–orbit coupling, so its gap with that may be too wide."]}, "run_times": {"this_property": ["Our DFT code, r²SCAN+rVV10 single point with Bader charges (20 atoms, 72 k-points): 29 s on 16 vCPUs (Intel Xeon)."]}}